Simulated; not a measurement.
{"property": "segregation of a dopant, solute or vacancy to a planar fault", "host": "Ir", "host_structure": "fcc", "fault": "top of the slip by 1/6[1 1 -2] on (1 1 1)", "guest": "As on a site of Ir", "series": ["Guests on sites of Ir at the top of the slip by 1/6[1 1 -2] on (1 1 1) in fcc Ir"], "definition": "A segregation energy is that of the cell with the guest at a site, less that with it at the reference, 10.0 Å from the fault's middle. A negative one means that the fault binds the guest. The crystal has slipped by 0.58 of the vector, where its energy is highest, so a negative one lowers the barrier to slip.", "method": "r²SCAN, with plane waves and PAW, in a fixed periodic cell of 120 sites, in which the faults lie 22 Å apart and the guest 9.4 Å from its images. The learned potential PET-MAD, which knows no charge, relaxed 15 starts, with the guest or its neighbours pushed off each site. r²SCAN relaxed every atom, from each ideal site, keeping each start's symmetry, with each atomic plane's centre held sideways. The plane waves faded out smoothly about a cutoff of 570 eV, with Gaussian smearing of 0.2 eV, and energies are taken to zero width. It was relaxed on 4×4×1 k-points, and its energy is on 7×7×2. The DFT code's search for lower electronic states ran on each final structure, on the coarser mesh, and included magnetic ones. PBEsol and RPBE repeated the main sites as single points on r²SCAN's structures, at 330 and 330 eV. The structures were scaled by 0.996 for PBEsol and 1.011 for RPBE, which brings the pure host to that functional's own volume. There is no spin–orbit coupling, and no vibration or temperature. Neighbours are listed out to 3.32 Å, or to 1.22 times the nearest one's distance if that is more.", "known_errors": "These segregation energies haven't been checked against measurements. Wider or longer cells, or denser k-meshes, moved the energies of ten substitutional solutes in nonmagnetic elemental metals by 0.005 eV (5%) on average, and at most by 0.02. Larger cells weren't tried in compounds. A search with three times the starts and no symmetry changed one of 13 cases drawn at random, none of them an interstitial, by over 0.01 eV. That was Ni in TiN, by 0.06, which can leave its site in several directions. A metal's expansion is an estimate, corrected by the finer mesh's stress and a guessed stiffness, and can differ by 0.05 Å from its relaxed structure's.", "segregation_energy_on_the_site_nearest_the_fault's_middle_eV": {"r2SCAN": -0.422, "PBEsol": -0.428, "RPBE": -0.403}, "agreement": "The methods agree on the sign. They span 0.025, or 6% of their mean size.", "sites": [{"height_ang": -1.16, "segregation_energy_eV": {"r2SCAN": -0.422, "PBEsol": -0.428, "RPBE": -0.403}, "r2SCAN": {"without_the_guest": {"neighbours_ang": "2 Ir at 2.695, 3 Ir at 2.707, 6 Ir at 2.719, 1 Ir at 3.220", "bader_charge_e": -0.02}, "neighbours_ang": "2 Ir at 2.644, 1 Ir at 2.667, 1 Ir at 2.674, 1 Ir at 2.731, 1 Ir at 2.739, 1 Ir at 2.746, 1 Ir at 2.759, 1 Ir at 2.764, 1 Ir at 2.782, 1 Ir at 2.811, 1 Ir at 3.234", "move_off_the_site_ang": 0.07, "bader_charge_e": 0.33, "segregation_on_the_coarser_mesh_eV": -0.404}}, {"height_ang": -3.37, "segregation_energy_eV": {"r2SCAN": -0.158, "PBEsol": -0.147, "RPBE": -0.145}, "r2SCAN": {"without_the_guest": {"neighbours_ang": "3 Ir at 2.707, 9 Ir at 2.718", "bader_charge_e": 0.02}, "neighbours_ang": "2 Ir at 2.630, 1 Ir at 2.640, 2 Ir at 2.708, 1 Ir at 2.729, 1 Ir at 2.734, 2 Ir at 2.752, 2 Ir at 2.832, 1 Ir at 2.849", "move_off_the_site_ang": 0.13, "bader_charge_e": 0.38, "segregation_on_the_coarser_mesh_eV": -0.14}}, {"height_ang": -5.58, "segregation_energy_eV": {"r2SCAN": 0.057}, "r2SCAN": {"without_the_guest": {"neighbours_ang": "12 Ir at 2.718", "bader_charge_e": 0.0}, "neighbours_ang": "2 Ir at 2.714, 2 Ir at 2.724, 4 Ir at 2.733, 4 Ir at 2.740", "move_off_the_site_ang": 0.01, "bader_charge_e": 0.34, "segregation_on_the_coarser_mesh_eV": 0.066}}, {"height_ang": -7.8, "segregation_energy_eV": {"r2SCAN": 0.002}, "r2SCAN": {"without_the_guest": {"neighbours_ang": "12 Ir at 2.719", "bader_charge_e": 0.0}, "neighbours_ang": "5 Ir at 2.726, 2 Ir at 2.731, 2 Ir at 2.734, 3 Ir at 2.743", "move_off_the_site_ang": 0.01, "bader_charge_e": 0.34, "segregation_on_the_coarser_mesh_eV": 0.012}}, {"height_ang": -10.02, "role": "the reference", "stands_at_eV": 0.0, "r2SCAN": {"without_the_guest": {"neighbours_ang": "12 Ir at 2.719", "bader_charge_e": 0.0}, "neighbours_ang": "6 Ir at 2.726, 6 Ir at 2.737", "move_off_the_site_ang": 0.0, "bader_charge_e": 0.35}}], "change_in_the_fault's_energy_for_each_percent_of_those_sites_mJ_per_m2": {"about": "It's an estimate for dilute guests spread at random, with no segregation. One part sums the energies on the 6 atomic planes of Ir nearest the fault, and is uncertain by about 0.8, from the reference alone. The other is from the fault's own stress, as each per cent changes the lattice by +0.029%, taken as alike along all axes.", "r2SCAN": -26.2, "its_parts": {"from_the_sites": -26.2, "from_the_lattice": 0.0}}, "relaxation_volume_at_the_reference_from_the_cell's_pressure_r2SCAN_ang3": 1.3, "clean_fault_r2SCAN": {"energy_mJ_per_m2": 730, "expansion_along_the_normal_ang": 0.07, "volume_for_each_site_ang3": 14.26}, "perfect_crystal_r2SCAN": {"space_group": "Fm-3m (225)", "unstrained_cell_to_which_the_indices_refer": {"a_ang": 3.845, "b_ang": 3.845, "c_ang": 3.845, "alpha": 90.0, "beta": 90.0, "gamma": 90.0}, "bulk_modulus_at_fixed_shape_and_sites_GPa": 377}, "structures_r2SCAN": {"about": "The atoms are those nearest the guest, in Å from it, with z along the fault's normal.", "cell_ang": [[8.157, -4.709, 0.0], [0.0, 9.419, 0.0], [-0.571, 1.24, 22.269]], "at_a_height_of_-1.16_ang": ["As 0.000 0.000 0.000", "Ir -0.615 1.232 2.256", "Ir 0.752 -1.140 2.265", "Ir 2.666 -0.023 -0.036", "Ir 1.304 2.334 -0.036", "Ir 1.313 -0.807 -2.255", "Ir -0.051 1.556 -2.254", "Ir -1.398 -2.363 -0.049", "Ir -2.758 -0.015 -0.050", "Ir 1.320 -2.428 -0.060", "Ir -1.453 2.371 -0.063", "Ir -1.418 -0.809 -2.288", "Ir -1.991 -1.140 2.279", "Ir 2.103 1.221 2.290", "Ir 2.662 1.545 -2.241", "Ir -0.045 -3.149 -2.248", "Ir -2.757 1.548 -2.249", "Ir -0.617 -3.489 2.276", "Ir -3.337 1.226 2.276", "Ir 3.463 -1.134 2.282", "Ir 0.742 3.581 2.281", "Ir -0.619 -0.349 4.470", "Ir 4.035 2.337 -0.043", "Ir 2.101 -3.488 2.277", "Ir 4.020 -2.375 -0.047", "Ir -1.977 3.575 2.278", "Ir -0.052 4.682 -0.047", "Ir 4.035 -0.804 -2.253", "Ir 2.679 -3.159 -2.258", "Ir 1.314 0.767 -4.470"], "at_the_reference": ["As 0.000 0.000 0.000", "Ir -1.362 -2.359 0.001", "Ir 1.362 2.361 0.001", "Ir 1.364 -2.360 0.002", "Ir -2.726 0.001 0.001", "Ir 2.727 0.001 0.000", "Ir -1.363 2.363 0.000", "Ir 1.366 -0.786 -2.236", "Ir -1.366 -0.788 -2.236", "Ir -1.365 0.789 2.237", "Ir 0.000 1.580 -2.235", "Ir 0.000 -1.578 2.237", "Ir 1.368 0.791 2.238", "Ir 0.001 -3.130 -2.215", "Ir -2.711 1.566 -2.215", "Ir 2.713 1.566 -2.215", "Ir -2.712 -1.564 2.216", "Ir 2.712 -1.565 2.216", "Ir -0.001 3.132 2.215", "Ir -4.077 -2.353 0.001", "Ir 0.000 -4.708 0.000", "Ir -4.078 2.356 0.001", "Ir -2.722 -3.139 -2.222", "Ir 4.081 -0.787 -2.222", "Ir 1.359 -3.928 2.222", "Ir 2.724 -3.140 -2.221", "Ir -4.081 0.790 2.222", "Ir 1.360 0.786 -4.445", "Ir 2.723 3.141 2.223", "Ir -1.358 3.930 -2.221"]}, "run_times": ["r²SCAN relaxation of the perfect crystal, in the DFT code (1 atoms): 14 s on 8 vCPUs (AMD EPYC).", "r²SCAN single points of the perfect crystal, in the DFT code (10 atoms): 239 s on 8 vCPUs (AMD EPYC).", "r²SCAN relaxations and single points along a slip, in the DFT code, 2 runs (10 atoms): 245 to 1,993 s each on 16 vCPUs (AMD EPYC).", "a search of a guest's sites and forms on the learned potential PET-MAD (120 atoms): 46 s on 16 vCPUs (Intel Xeon).", "r²SCAN runs of the wide cell without a guest, in the DFT code, 2 runs (120 atoms): 284 to 1,418 s each on 16 vCPUs (AMD EPYC).", "r²SCAN relaxation and single point of a guest at one site, in the DFT code, 5 runs (120 atoms): 1,152 to 4,538 s each on 32 vCPUs (AMD EPYC, Intel Xeon).", "PBEsol search for the perfect crystal's volume, in the DFT code (1 atoms): 5 s on 8 vCPUs (AMD EPYC).", "PBEsol single points on r²SCAN's structures, in the DFT code, 3 runs (120 atoms): 1,257 to 2,083 s each on 16 vCPUs (AMD EPYC 9755, Intel Xeon).", "RPBE search for the perfect crystal's volume, in the DFT code (1 atoms): 4 s on 8 vCPUs (AMD EPYC).", "RPBE single points on r²SCAN's structures, in the DFT code, 3 runs (120 atoms): 1,416 to 2,035 s each on 16 vCPUs (AMD EPYC 9755, Intel Xeon, Intel Xeon Platinum 8488C)."]}